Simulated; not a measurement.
{"formula": "Al2TeO6", "space_group": "P321", "property": "orbital make-up of the electronic states", "method": {"name": "r²SCAN, with Löwdin's projections of the states", "program": "our DFT code", "known_error": "In our tests on 61 crystals, our DFT code and VASP agreed within 0.05 eV on a centre and 1 point on a share nine times in ten, but another choice of orbitals often changes a share by 10 to 60% of itself, and typically moves a centre by 0.1 eV, or by 0.3 for an early metal's d and 0.7 for a metal's p."}, "notes": ["Our DFT code projects the states on free atoms' orbitals, made orthogonal by Löwdin's method, and our own script averages over energy, so counts and shares are approximate.", "A shell's centre is the mean energy of the middle 80% of its filled states, over all its element's atoms, and its marks are the means around their 10% and 90% points. Its count includes its share of the bonds, so a formally empty shell has one too.", "What a shell has below the lowest energy that is counted, as in the 2s bands of N, O and F, is left out, so its count can be short.", "Energies are from the valence-band top, and states are counted down to −12 eV, or −17 for Te 5s. A shell may have gaps between its marks, so its centre is a mean and needn't be a level. Weight in a distant band can pull a mark far out, and the centre too.", "The shares of the highest filled and the lowest empty state are means over any states that are degenerate with them. Those within 0.3 eV can differ, since a flatter band nearby can outweigh that state.", "These states are calculated without spin–orbit coupling, which would split Te 5p.", "The remaining notes are on the crystal's structure and ground state.", "The gap in r²SCAN is typically 20 to 30% too narrow, by our tests."], "caution": "Some of these results are doubtful; see the notes after them.", "values": {"filled_shells": {"Al 3p": {"electrons_per_atom": 0.7, "centre_eV": -4.13, "lower_mark_eV": -6.7, "upper_mark_eV": -2.3}, "Te 5s": {"electrons_per_atom": 0.7, "centre_eV": -9.65, "lower_mark_eV": -10.0, "upper_mark_eV": -7.8}, "Te 5p": {"electrons_per_atom": 1.3, "centre_eV": -5.61, "lower_mark_eV": -6.8, "upper_mark_eV": -3.3}, "O 2p": {"electrons_per_atom": 5.1, "centre_eV": -2.78, "lower_mark_eV": -6.3, "upper_mark_eV": -0.5}}, "shares_within_0.3_eV_of_the_valence_band_top_percent": {"O 2p": 98, "the rest": 1}, "shares_within_0.3_eV_of_the_conduction_band_bottom_percent": {"O 2p": 33, "Te 5s": 30, "Al 3p": 1, "the rest": 35}, "shares_of_the_highest_filled_state_percent": {"O 2p": 99, "the rest": 1}, "shares_of_the_lowest_empty_state_percent": {"Te 5s": 30, "O 2p": 29, "the rest": 41}}, "structure": {"cell": {"a": 8.297, "c": 4.35}, "sites": [["Al", "3e", 0.3576, 0, 0], ["Al", "3f", 0.6928, 0, 0.5], ["Te", "1a", 0, 0, 0], ["Te", "2d", "1/3", "2/3", 0.4903], ["O", "6g", 0.1028, 0.2245, 0.2329], ["O", "6g", 0.1092, 0.5703, 0.2541], ["O", "6g", 0.2174, 0.4418, 0.7274]], "relaxed_in": "r²SCAN", "starting_structure": "a guess, made by putting other elements into another crystal's structure, and relaxing or resizing it with learned potentials"}, "ground_state": {"method": "r²SCAN", "program": "our DFT code", "energy_above_hull_meV_per_atom": 66, "magnetic_order": "none"}, "notes_on_the_results": {"notes": ["The rest of the states lies in shells that aren't named, such as most elements' outer s, or in no orbital, as between the atoms. At the lowest empty state it is so large that the named shells are a poor description.", "The remaining notes are on the crystal's structure and ground state.", "The crystal lies 66 meV per atom above another structure of this formula, one built by analogy with a form of Ga₂TeO₆, in space group P4_2/mnm."]}, "run_times": {"this_property": ["Our DFT code, r²SCAN single point with density of states (27 atoms, 96 k-points, 832-point k-mesh for the density of states): 29 s on 16 vCPUs (AMD EPYC)."]}}